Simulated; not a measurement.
{"material": "Fm-3m CaO(100) on R-3m KLuS₂(0001)", "family": "junctions of semiconductors and insulators", "design": {"substrate": "KLuS2", "film": "CaO", "fit": 1}, "method": "One abrupt interface between two stoichiometric slabs in vacuum, at 0 K, with the film strained to the substrate. Indices are on the axes of each space group's standard setting. Each crystal was relaxed beforehand in r²SCAN+rVV10 in VASP. The learned potential PET-MAD ranked its faces and endings, and with D3 chose the arrangement, and but for magnetic metals and some other magnets set the film's thinning and inner displacements and each slab's far face, which DFT holds as they are. r²SCAN+rVV10 in our DFT code (PAW, 480 eV, dipole correction) relaxed up to 6 Å on each side of the interface, and the same atoms of each slab alone, for up to three pairs of endings. The values are those of the pair with the highest work of separation less the cost of its two cuts, which is the potential's less what the bare slabs gain in DFT. Band edges are those of the unstrained bulk crystals in HSE06, plus any spin–orbit shift from r²SCAN in VASP, lined up by the atoms' potentials in each slab's middle, and followed to the interface along any field there.", "check_against_measurements": {"summary": "The valence offsets were compared with published measurements on 103 pairs, whatever face was measured, and the conduction offsets on 40, many of them derived from measured gaps. They were 0.91 and 0.93 eV off (root mean square). Half of the valence offsets were within 0.38 eV, but 19 missed by over 1 eV, and the worst by 3.9 eV. Sorted afterwards, those with a face that is said to be made neutral by a partly filled plane, or with a warning of a field, did no better than predicting no change, and those with a gap of over 6 eV were about 1.2 eV off. The work and the dipole are unchecked. About a fifth of the library was added after this comparison: most of its magnets, ordered alloys and semimetals, every crystal of over 24 atoms, and those with Pr, Nd or a noble gas.", "properties": {"valence offset": {"bar": "missed, with a mean error in a change of 0.92 eV, against a bar of 0.35 and 1.76 for predicting no change", "least_change_taken_as_resolved": "0.95 eV"}, "conduction offset": {"bar": "missed, with a mean error in a change of 0.70 eV, against a bar of 0.35 and 1.42 for predicting no change", "least_change_taken_as_resolved": "0.95 eV"}}}, "known_limit": "Where our DFT code holds a lanthanide's 4f shell in the core, it uses pslibrary's PAW files with an added f projector. That projector was set by agreement with VASP, so a repeat in VASP isn't wholly independent. Our DFT code often warns that a k-mesh, which is shifted off Γ, lacks the crystal's symmetry. For 107 bulk crystals with that warning, the HSE06 gaps were within 0.1 eV of VASP's. Its effect on the slabs is untested.", "warnings": ["The 4f electrons of Lu are held in the core, as for a trivalent atom, by pslibrary's PAW files with an added f projector that was set by agreement with VASP.", "Nothing tests how far the two crystals would react in time, or whether this interface could be grown. Other faces, endings or oxygen contents can give very different values."], "caution": "Some of these results are doubtful; see the notes after them.", "substrate": {"formula": "KLuS2", "space_group": "R-3m", "lattice_lengths_A": [3.928, 3.928, 21.756], "face": "(0001)", "cells_in_the_ending": 2, "outer_planes_before_relaxing": "K, S₂ at 2.2 Å", "on_the_relaxed_bare_face": "each element's outermost atom lies at a depth of 0.0 Å for K, 1.8 Å for S and 3.3 Å for Lu", "hse06_gap_eV": 3.28, "r2scan_rvv10_gap_without_spin_orbit_coupling_eV": 2.74, "spin_orbit_coupling_included": true, "bare_ionisation_energy_eV": 2.11, "bare_electron_affinity_eV": -1.18}, "film": {"formula": "CaO", "space_group": "Fm-3m", "lattice_lengths_A": [4.793, 4.793, 4.793], "face": "(100)", "cells_in_the_ending": 1, "outer_planes_before_relaxing": "CaO, CaO at 2.4 Å", "on_the_relaxed_bare_face": "each element's outermost atom lies at a depth of 0.0 Å for Ca and 0.0 Å for O", "note": "The lattice lengths are the unstrained crystal's, and the bare levels the strained film's.", "hse06_gap_eV": 5.31, "r2scan_rvv10_gap_without_spin_orbit_coupling_eV": 4.16, "spin_orbit_coupling_included": false, "bare_ionisation_energy_eV": 5.15, "bare_electron_affinity_eV": -0.16}, "fit": "7 cells of CaO(100) on 6 of KLuS₂(0001), with [01-3] along [1-210], in 80.2 Å² and 184 atoms; the film is strained by +4.1% and −4.2% in the plane and +0.4% along its normal", "values": {"valence_offset_eV": -2.55, "conduction_offset_eV": -0.52, "work_of_separation_J_per_m2": 0.25, "shortest_distance_across_A": 2.69, "interface_dipole_eV": 0.49, "alignment": "staggered (type II), with the lower conduction edge in CaO and the higher valence edge in KLuS₂"}, "standard_errors": {}, "definitions": {"valence_offset_eV": "The film's valence edge less the substrate's.", "conduction_offset_eV": "The film's conduction edge less the substrate's.", "work_of_separation_J_per_m2": "The energy to part the interface into two relaxed slabs, with the film still strained.", "shortest_distance_across_A": "The shortest distance between an atom of the substrate and one of the film.", "interface_dipole_eV": "How far joining raises the film's levels against the substrate's, from where a common vacuum level puts them."}, "search": ["the learned potential PET-MAD, with D3's dispersion, relaxed 32 placings, and has a work of separation of 0.33 J/m² for this one", "KLuS₂(0001) is made neutral by a partly filled outer plane, and ends, before relaxing and in 2 cells of its face, in K, S₂ at 2.2 Å", "CaO ends, before relaxing and in one cell of its face, in CaO, CaO at 2.4 Å"], "other_endings": [], "bonding": "shortest distance across 2.69 Å (O–K, the film's atom first); contacts within 1.17 times their covalent radii and 0.7 Å of both atoms' shortest: O–K 3.7 per nm² at 2.69–2.92 Å, Ca–K 5.0 per nm² at 3.13–3.47 Å", "structure": {"cell_A": [[-7.856, 0.0, 0.0], [-1.964, -10.206, 0.0], [0.0, 0.0, 53.76]], "symbols": "K S S Lu Lu S S K K S S Lu Lu S S K K S S Lu Lu S S K K S S Lu Lu S S K K S S Lu Lu S S K K S S Lu Lu S S K K S S Lu Lu S S K K S S Lu Lu S S K K S S Lu Lu S S K Ca O Ca O Ca O Ca O Ca O Ca O Ca O Ca O Ca O Ca O Ca O Ca O Ca O Ca O Ca O Ca O Ca O Ca O Ca O Ca O Ca O Ca O Ca O Ca O Ca O Ca O Ca O Ca O Ca O Ca O Ca O Ca O Ca O Ca O Ca O Ca O Ca O Ca O Ca O Ca O Ca O Ca O Ca O Ca O Ca O Ca O Ca O Ca O Ca O Ca O Ca O Ca O Ca O Ca O Ca O Ca O", "substrate_atoms": 72, "positions_from_the_learned_potential_A": [[-7.88, -6.82, 6.67], [-1.97, -7.94, 8.56], [-5.89, -7.94, 8.54], [-5.88, -5.66, 10.0], [-7.88, -9.08, 10.02], [-7.85, -6.8, 11.48], [-3.94, -6.81, 11.48], [-5.89, -7.94, 13.61], [-1.96, -7.94, 13.61], [-7.86, -9.07, 15.78], [-5.89, -5.67, 15.78], [-3.93, -6.8, 17.23], [-7.86, -6.8, 17.23], [-5.89, -7.94, 18.68], [-1.96, -7.94, 18.68], [-5.89, -5.67, 20.86], [-7.86, -9.07, 20.86], [-7.86, -6.8, 22.99], [-3.94, -6.8, 22.96], [-1.99, -7.95, 24.45], [-5.88, -7.93, 24.45], [-5.87, -5.65, 25.91], [-7.89, -9.08, 25.89], [-7.86, -6.76, 27.68], [-3.95, -0.01, 6.67], [-5.9, -1.14, 8.56], [-1.96, -1.13, 8.54], [-3.92, -9.07, 10.0], [-3.95, -2.28, 10.02], [-5.88, -10.2, 11.48], [-0.01, -0.0, 11.48], [-1.96, -1.13, 13.61], [-5.89, -1.13, 13.61], [-3.93, -2.27, 15.78], [-3.93, -9.07, 15.78], [-1.96, -10.21, 17.23], [-5.89, -10.21, 17.23], [-1.96, -1.13, 18.68], [-5.89, -1.13, 18.68], [-3.93, -9.07, 20.86], [-3.93, -2.27, 20.86], [-5.9, -10.2, 22.99], [-1.97, -10.21, 22.97], [-5.92, -1.15, 24.46], [-1.95, -1.12, 24.45], [-3.91, -9.06, 25.9], [-3.96, -2.28, 25.88], [-5.92, -10.19, 27.67], [-1.98, -3.42, 6.67], [-3.93, -4.54, 8.56], [-7.85, -4.53, 8.54], [-7.84, -2.26, 10.0], [-1.99, -5.68, 10.02], [-1.96, -3.4, 11.48], [-5.9, -3.41, 11.48], [-7.86, -4.54, 13.61], [-3.93, -4.54, 13.61], [-1.96, -5.67, 15.78], [-7.86, -2.27, 15.78], [-5.89, -3.4, 17.23], [-1.96, -3.4, 17.23], [-7.86, -4.54, 18.68], [-3.93, -4.54, 18.68], [-7.86, -2.27, 20.86], [-1.96, -5.67, 20.86], [-1.97, -3.4, 22.98], [-5.9, -3.4, 22.97], [-3.95, -4.55, 24.44], [-7.84, -4.52, 24.46], [-7.85, -2.26, 25.93], [-1.99, -5.68, 25.89], [-2.04, -3.41, 27.72], [-1.26, -1.46, 47.09], [-6.73, -0.73, 47.05], [-6.72, -0.73, 44.72], [-1.26, -1.46, 44.7], [-1.26, -1.46, 42.32], [-6.73, -0.73, 42.32], [-6.73, -0.73, 39.91], [-1.26, -1.46, 39.91], [-1.26, -1.46, 37.51], [-6.73, -0.73, 37.51], [-6.73, -0.73, 35.1], [-1.26, -1.46, 35.1], [-1.25, -1.45, 32.71], [-6.73, -0.73, 32.67], [-6.76, -0.74, 30.23], [-1.29, -1.48, 30.32], [-2.94, -4.37, 47.09], [-8.41, -3.65, 47.05], [-8.41, -3.64, 44.72], [-2.94, -4.37, 44.7], [-2.94, -4.37, 42.32], [-8.41, -3.64, 42.32], [-8.41, -3.64, 39.91], [-2.94, -4.37, 39.91], [-2.94, -4.37, 37.51], [-8.41, -3.64, 37.51], [-8.41, -3.64, 35.1], [-2.94, -4.37, 35.1], [-2.95, -4.38, 32.7], [-8.41, -3.65, 32.7], [-8.34, -3.63, 30.41], [-2.91, -4.36, 30.3], [-6.03, -2.92, 47.09], [-3.64, -2.19, 47.05], [-3.64, -2.18, 44.72], [-6.03, -2.92, 44.7], [-6.03, -2.91, 42.32], [-3.64, -2.19, 42.32], [-3.64, -2.19, 39.91], [-6.03, -2.91, 39.91], [-6.03, -2.91, 37.51], [-3.64, -2.19, 37.51], [-3.64, -2.19, 35.1], [-6.03, -2.91, 35.1], [-6.02, -2.92, 32.72], [-3.64, -2.19, 32.7], [-3.67, -2.2, 30.41], [-6.03, -2.92, 30.38], [-4.62, -7.29, 47.09], [-2.24, -6.56, 47.05], [-2.23, -6.56, 44.72], [-4.63, -7.29, 44.7], [-4.62, -7.29, 42.32], [-2.24, -6.56, 42.32], [-2.24, -6.56, 39.91], [-4.62, -7.29, 39.91], [-4.62, -7.29, 37.51], [-2.24, -6.56, 37.51], [-2.24, -6.56, 35.1], [-4.62, -7.29, 35.1], [-4.61, -7.28, 32.71], [-2.24, -6.55, 32.68], [-2.28, -6.56, 30.33], [-4.64, -7.3, 30.37], [-7.71, -5.83, 47.09], [-5.33, -5.1, 47.05], [-5.32, -5.1, 44.72], [-7.71, -5.83, 44.7], [-7.71, -5.83, 42.32], [-5.32, -5.1, 42.32], [-5.32, -5.1, 39.91], [-7.71, -5.83, 39.91], [-7.71, -5.83, 37.51], [-5.32, -5.1, 37.51], [-5.32, -5.1, 35.1], [-7.71, -5.83, 35.1], [-7.7, -5.83, 32.72], [-5.33, -5.1, 32.67], [-5.32, -5.11, 30.22], [-7.72, -5.84, 30.29], [-6.31, -10.21, 47.09], [-3.92, -9.48, 47.05], [-3.92, -9.47, 44.72], [-6.31, -10.21, 44.7], [-6.31, -10.2, 42.32], [-3.92, -9.48, 42.32], [-3.92, -9.48, 39.91], [-6.31, -10.2, 39.91], [-6.31, -10.2, 37.51], [-3.92, -9.48, 37.51], [-3.92, -9.48, 35.1], [-6.31, -10.2, 35.1], [-4.35, -0.01, 32.72], [-3.92, -9.48, 32.67], [-3.87, -9.46, 30.31], [-4.34, -0.0, 30.31], [-9.39, -8.75, 47.09], [-7.01, -8.02, 47.05], [-7.0, -8.02, 44.72], [-9.4, -8.75, 44.7], [-9.39, -8.75, 42.32], [-7.01, -8.02, 42.32], [-7.01, -8.02, 39.91], [-9.39, -8.75, 39.91], [-9.39, -8.75, 37.51], [-7.01, -8.02, 37.51], [-7.01, -8.02, 35.1], [-9.39, -8.75, 35.1], [-9.4, -8.76, 32.71], [-7.01, -8.02, 32.71], [-7.0, -8.04, 30.45], [-9.37, -8.73, 30.36]], "relaxed_positions_A": [[-7.88, -6.82, 6.67], [-1.97, -7.94, 8.56], [-5.89, -7.94, 8.54], [-5.88, -5.66, 10.0], [-7.88, -9.08, 10.02], [-7.85, -6.8, 11.48], [-3.94, -6.81, 11.48], [-5.89, -7.94, 13.61], [-1.96, -7.94, 13.61], [-7.86, -9.07, 15.78], [-5.89, -5.67, 15.78], [-3.93, -6.8, 17.23], [-7.86, -6.8, 17.23], [-5.89, -7.94, 18.68], [-1.96, -7.94, 18.68], [-5.89, -5.67, 20.86], [-7.86, -9.07, 20.86], [-7.86, -6.8, 23.03], [-3.94, -6.8, 23.01], [-1.99, -7.94, 24.46], [-5.88, -7.92, 24.47], [-5.87, -5.65, 25.93], [-7.89, -9.07, 25.9], [-7.88, -6.76, 27.7], [-3.95, -0.01, 6.67], [-5.9, -1.14, 8.56], [-1.96, -1.13, 8.54], [-3.92, -9.07, 10.0], [-3.95, -2.28, 10.02], [-5.88, -10.2, 11.48], [-0.01, -0.0, 11.48], [-1.96, -1.13, 13.61], [-5.89, -1.13, 13.61], [-3.93, -2.27, 15.78], [-3.93, -9.07, 15.78], [-1.96, -10.21, 17.23], [-5.89, -10.21, 17.23], [-1.96, -1.13, 18.68], [-5.89, -1.13, 18.68], [-3.93, -9.07, 20.86], [-3.93, -2.27, 20.86], [-5.9, -10.2, 23.03], [-1.97, -10.2, 23.01], [-5.93, -1.14, 24.47], [-1.95, -1.12, 24.47], [-3.91, -9.05, 25.92], [-3.97, -2.28, 25.89], [-5.93, -10.19, 27.68], [-1.98, -3.42, 6.67], [-3.93, -4.54, 8.56], [-7.85, -4.53, 8.54], [-7.84, -2.26, 10.0], [-1.99, -5.68, 10.02], [-1.96, -3.4, 11.48], [-5.9, -3.41, 11.48], [-7.86, -4.54, 13.61], [-3.93, -4.54, 13.61], [-1.96, -5.67, 15.78], [-7.86, -2.27, 15.78], [-5.89, -3.4, 17.23], [-1.96, -3.4, 17.23], [-7.86, -4.54, 18.68], [-3.93, -4.54, 18.68], [-7.86, -2.27, 20.86], [-1.96, -5.67, 20.86], [-1.97, -3.4, 23.03], [-5.9, -3.4, 23.01], [-3.96, -4.54, 24.46], [-7.84, -4.51, 24.47], [-7.85, -2.26, 25.94], [-2.0, -5.67, 25.9], [-2.05, -3.41, 27.73], [-1.24, -1.47, 47.11], [-6.72, -0.74, 47.07], [-6.71, -0.74, 44.74], [-1.25, -1.47, 44.72], [-1.24, -1.47, 42.34], [-6.71, -0.74, 42.34], [-6.71, -0.74, 39.93], [-1.24, -1.47, 39.93], [-1.24, -1.47, 37.53], [-6.71, -0.74, 37.53], [-6.71, -0.74, 35.12], [-1.24, -1.47, 35.12], [-1.23, -1.46, 32.73], [-6.72, -0.74, 32.7], [-6.74, -0.75, 30.26], [-1.28, -1.49, 30.37], [-2.93, -4.38, 47.11], [-8.4, -3.66, 47.07], [-8.39, -3.65, 44.74], [-2.93, -4.38, 44.72], [-2.93, -4.38, 42.34], [-8.4, -3.65, 42.34], [-8.4, -3.65, 39.93], [-2.93, -4.38, 39.93], [-2.93, -4.38, 37.53], [-8.4, -3.65, 37.53], [-8.4, -3.65, 35.12], [-2.93, -4.38, 35.12], [-2.94, -4.39, 32.72], [-8.4, -3.66, 32.72], [-8.33, -3.64, 30.43], [-2.91, -4.37, 30.35], [-6.01, -2.93, 47.11], [-3.63, -2.2, 47.07], [-3.62, -2.2, 44.74], [-6.02, -2.93, 44.72], [-6.01, -2.93, 42.34], [-3.63, -2.2, 42.34], [-3.63, -2.2, 39.93], [-6.01, -2.93, 39.93], [-6.01, -2.93, 37.53], [-3.63, -2.2, 37.53], [-3.63, -2.2, 35.12], [-6.01, -2.93, 35.12], [-6.01, -2.93, 32.73], [-3.63, -2.2, 32.73], [-3.66, -2.21, 30.43], [-6.01, -2.92, 30.43], [-4.61, -7.3, 47.11], [-2.23, -6.57, 47.07], [-2.22, -6.57, 44.74], [-4.62, -7.3, 44.72], [-4.61, -7.3, 42.34], [-2.23, -6.57, 42.34], [-2.23, -6.57, 39.93], [-4.61, -7.3, 39.93], [-4.61, -7.3, 37.53], [-2.23, -6.57, 37.53], [-2.23, -6.57, 35.12], [-4.61, -7.3, 35.12], [-4.6, -7.29, 32.73], [-2.22, -6.56, 32.71], [-2.27, -6.58, 30.34], [-4.63, -7.31, 30.42], [-7.7, -5.84, 47.11], [-5.31, -5.11, 47.07], [-5.31, -5.11, 44.74], [-7.7, -5.84, 44.72], [-7.7, -5.84, 42.34], [-5.31, -5.11, 42.34], [-5.31, -5.11, 39.93], [-7.7, -5.84, 39.93], [-7.7, -5.84, 37.53], [-5.31, -5.11, 37.53], [-5.31, -5.11, 35.12], [-7.7, -5.84, 35.12], [-7.69, -5.84, 32.73], [-5.31, -5.11, 32.7], [-5.3, -5.11, 30.23], [-7.7, -5.85, 30.33], [-6.29, -10.22, 47.11], [-3.91, -9.49, 47.07], [-3.9, -9.48, 44.74], [-6.3, -10.22, 44.72], [-6.29, -10.22, 42.34], [-3.91, -9.49, 42.34], [-3.91, -9.49, 39.93], [-6.29, -10.22, 39.93], [-6.29, -10.22, 37.53], [-3.91, -9.49, 37.53], [-3.91, -9.49, 35.12], [-6.29, -10.22, 35.12], [-4.33, -0.02, 32.73], [-3.91, -9.49, 32.7], [-3.85, -9.47, 30.32], [-4.33, -0.01, 30.35], [-9.38, -8.76, 47.11], [-7.0, -8.03, 47.07], [-6.99, -8.03, 44.74], [-9.39, -8.76, 44.72], [-9.38, -8.76, 42.34], [-7.0, -8.03, 42.34], [-7.0, -8.03, 39.93], [-9.38, -8.76, 39.93], [-9.38, -8.76, 37.53], [-7.0, -8.03, 37.53], [-7.0, -8.03, 35.12], [-9.38, -8.76, 35.12], [-9.39, -8.76, 32.73], [-7.0, -8.03, 32.74], [-6.98, -8.04, 30.47], [-9.36, -8.74, 30.4]], "largest_force_eV_per_A": 0.057}, "notes_on_the_results": {"warnings": ["KLuS₂'s bare levels, and so the dipole, are those of its partly filled plane, and may be far from a real surface's. So may the line-up, where the crystals hardly bond."]}, "run_times": ["structure search with the learned potential PET-MAD and D3 (184 atoms): 126 s on 16 vCPUs (AMD EPYC).", "r²SCAN+rVV10 potentials and edges of a bulk crystal in our DFT code (4 atoms): 3 s on 16 vCPUs (AMD EPYC).", "HSE06 band edges of a bulk crystal in our DFT code (4 atoms): 24 s on 16 vCPUs (AMD EPYC).", "r²SCAN+rVV10 potentials and edges of a bulk crystal in our DFT code (2 atoms): 4 s on 16 vCPUs (AMD EPYC).", "HSE06 band edges of a bulk crystal in our DFT code (2 atoms): 9 s on 16 vCPUs (AMD EPYC).", "r²SCAN+rVV10 relaxation of a slab in our DFT code, 2 runs (72 to 184 atoms): 115 to 2,217 s each on 16 vCPUs (AMD EPYC, Intel Xeon).", "r²SCAN+rVV10 single point of a slab in our DFT code, 2 runs (72 to 184 atoms): 83 to 1,566 s each on 16 vCPUs (AMD EPYC, Intel Xeon).", "r²SCAN+rVV10 relaxation of a slab in our DFT code (112 atoms): 66 s on 16 vCPUs (Intel Xeon).", "r²SCAN+rVV10 single point of a slab in our DFT code (112 atoms): 76 s on 16 vCPUs (Intel Xeon)."]}